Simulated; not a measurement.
{"series": "Adsorption of TaCl5 on hydroxylated (0001) faces of semiconductors", "what_changes": "the compound", "about": "These values are gathered from the members' own records, and the series may have further members that aren't given here. A pair of members is compared in the methods that have both. The methods disagree on it if two put it in opposite orders, each by more than any stated margin, and it's otherwise too close to tell if one is within that margin. Signs are counted likewise. A percentage is null where the mean size is within the margin. Agreement between methods doesn't show that they're right.", "quantities": [{"quantity": "adsorption energy, in eV", "methods_and_checks": ["Plane-wave PAW DFT, with one adsorbate in a periodic slab's cell. A learned potential proposed the poses, r²SCAN+rVV10 relaxed the best, and the other functionals took its lowest structure, which they relaxed again on metals and left as it was elsewhere, so another form may be lower in them. Each value is for the lowest structure found in which the adsorbate stays whole, counted from the clean slab and the free adsorbate, and is negative for binding. A member that reacted in every start, or in effect in its lowest structure, is missing. Reactions weren't searched for and no barrier was calculated, so a member with no remark on a lower product may be only metastable too. Members can also differ in their cell, as each one's coverage shows, and unlike surfaces in their slab's thickness and in how fully they're ended."], "members": [{"member": "4H-SiC(0001), with one OH on each top Si atom", "note": "1.0 per nm²; no bond to the surface; its class is unchecked against measurements", "r²SCAN+rVV10": -0.47, "rev-vdW-DF2": -0.37, "RPBE-D3": -0.43, "HSE06-D3": -0.58, "ωB97M-V": -0.54}, {"member": "GaN(0001), with OH on three in four of the top Ga atoms and H₂O on the rest", "note": "1.0 per nm²; Ta bonded to the surface's O at 1.90 Å, hydrogen-bonded, with 3 O–H bonds of the slab opened; counted from a metastable form of the clean slab; its class is unchecked against measurements", "r²SCAN+rVV10": -1.91, "rev-vdW-DF2": -1.65, "RPBE-D3": -1.33, "HSE06-D3": -2.14, "ωB97M-V": -1.83}, {"member": "hydroxylated wurtzite ZnO(0001), with 5.6 bridging OH per nm²", "note": "0.9 per nm²; Ta bonded to the surface's O at 1.81 Å, with 6 Zn–O and 1 O–H bonds of the slab opened; the search also met a lower product of a reaction, at -4.99 eV in r²SCAN+rVV10; its class is unchecked against measurements", "r²SCAN+rVV10": -4.15, "rev-vdW-DF2": -3.67, "RPBE-D3": -3.8, "HSE06-D3": -4.49, "ωB97M-V": -4.27}], "agreement": {"margin": 0.05, "all methods": {"on_each_member's_sign": {"agree": 3, "disagree": 0}, "on_each_pair's_order": {"agree": 3, "disagree": 0}}, "rev-vdW-DF2 against r²SCAN+rVV10": {"on_each_member's_sign": {"agree": 3, "disagree": 0}, "on_each_pair's_order": {"agree": 3, "disagree": 0}, "mean_difference": 0.28, "mean_absolute_difference_as_percent_of_the_mean_size": 12.9, "mean_absolute_difference_in_changes_between_members_as_percent_of_their_mean_size": 10.3}, "RPBE-D3 against r²SCAN+rVV10": {"on_each_member's_sign": {"agree": 3, "disagree": 0}, "on_each_pair's_order": {"agree": 3, "disagree": 0}, "mean_difference": 0.323, "mean_absolute_difference_as_percent_of_the_mean_size": 14.9, "mean_absolute_difference_in_changes_between_members_as_percent_of_their_mean_size": 14.7}, "HSE06-D3 against r²SCAN+rVV10": {"on_each_member's_sign": {"agree": 3, "disagree": 0}, "on_each_pair's_order": {"agree": 3, "disagree": 0}, "mean_difference": -0.227, "mean_absolute_difference_as_percent_of_the_mean_size": 10.4, "mean_absolute_difference_in_changes_between_members_as_percent_of_their_mean_size": 6.2}, "ωB97M-V against r²SCAN+rVV10": {"on_each_member's_sign": {"agree": 3, "disagree": 0}, "on_each_pair's_order": {"agree": 3, "disagree": 0}, "mean_difference": -0.0367, "mean_absolute_difference_as_percent_of_the_mean_size": 4.1, "mean_absolute_difference_in_changes_between_members_as_percent_of_their_mean_size": 5.4}}}]}